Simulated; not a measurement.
{"property": "ideal tensile strength", "host": "Mo", "host_structure": "bcc", "load": "tension along [1 0 0]", "guest": "Si on 1 of 16 Mo sites", "cell": "Mo15Si", "series": ["The ideal strength of bcc Mo in tension along [1 0 0], with a guest on 1 of 16 Mo sites", "The ideal strength of bcc Mo in tension along [1 0 0], by its share of Si on Mo sites"], "definition": "The crystal is stretched along [1 0 0], which is z, with its atoms and the other five stresses relaxed. The x axis is along [0 1 0]. The guests form an ordered, neutral superlattice, whether or not so much would dissolve. Its planes of guests can set the peak, so a random solution's strength may be quite different. The ideal strength is the first peak of the true stress against the engineering strain, along a path that keeps the cell's periodicity and the symmetry that the load leaves. It is an upper bound for a crystal with no defects, and real ones usually fail far below it.", "method": "r²SCAN, PBEsol and RPBE each relaxed the crystal and followed its own path, in VASP 6.6.1 (a patched build), in a cell of 16 atoms with 432 k-points and Methfessel–Paxton smearing of 0.2 eV. All values are from plane waves to 600 eV and the PAW datasets Mo_sv_GW and Si. Stresses were corrected for the basis's Pulay stress. An optimiser of ours relaxed whatever the load's symmetry leaves free, until what was left should change the stress by about 1% or 0.02 GPa, though a point, even the peak, can be some 6% high where the crystal is about to give way. The highest point was then nudged, within that symmetry, and relaxed again more tightly. A fall of under 2% or 0.12 GPa isn't counted as a peak. The peak is the highest calculated point, so its strain can be off by half a step, and its stress can be about 2% low. The runs had no spin, and at the highest stress a start from parallel moments found no lower state. With no load, the cell was also relaxed from a shake, which found nothing over 0.015 eV lower. The pure host's path, on its own usual k-mesh, was tested near its highest stress, and further back if it was unstable there. The test took the phonons by finite displacements (Phonopy), at the 32 wavevectors of a supercell of 32 atoms with 216 k-points, and long waves in every direction from the elastic constants under that stress. It misses instabilities at other wavevectors, and any that has healed by that strain. Wavevectors are in the conventional cell's reciprocal vectors. There is no spin–orbit coupling, zero-point motion or temperature.", "known_errors": "Values of this sort haven't been checked against measurements. In a sample of cases, a finer k-mesh with less smearing moved most peaks by under 1%, but several metals' by up to 7%. Where a curve pauses, the mesh can also decide whether that pause counts as the first peak, and so change the value severalfold. Single points in a second code, our DFT code, on the same structures gave most peak stresses within 2%, and all over 1 GPa within 6%. A metal's first slope is less certain than its peak. In tests of a metal with a guest, the finer mesh moved changes from the pure host of under 20% by up to 2 percentage points, so a smaller change means little.", "peak_stress_GPa": {"r2SCAN": 26.3, "PBEsol": 25.1, "RPBE": 22.8}, "agreement": "The methods span 3.5 GPa, or 14% of their mean size.", "strain_at_the_peak_percent": {"r2SCAN": 12.5, "PBEsol": 12.5, "RPBE": 12.5}, "how_the_path_ends": {"r2SCAN, PBEsol and RPBE": "The stress passes through a smooth peak."}, "earlier_instability": "Whether a distortion that the path forbids sets in earlier wasn't tested. In r²SCAN, in the pure host, no tested phonon or long wave is clearly unstable at a strain of 12.5%, where the stress is 100% of its highest.", "pure_host_peak_stress_on_the_same_k_points_GPa": {"r2SCAN": 31.6, "PBEsol": 30.1, "RPBE": 27.4}, "change_from_the_pure_host_percent": {"r2SCAN": -16.8, "PBEsol": -16.6, "RPBE": -16.9}, "agreement_on_the_change": "The methods agree on the sign. They span 0.3 percentage points, or 2% of their mean size.", "unstrained_crystal": {"space_group": "Pm-3m (221)", "conventional_cell_to_which_the_indices_refer_as_a_mean_over_the_supercell": {"r2SCAN": {"a_ang": 3.137}, "PBEsol": {"a_ang": 3.117}, "RPBE": {"a_ang": 3.162}}, "volume_that_the_guest_adds_good_to_about_1_r2SCAN_ang3": -3.5, "structure_r2SCAN": {"cell_ang": [[0.0, 6.273, 0.0], [6.273, 0.0, 0.0], [0.0, 0.0, -6.273]], "atoms_ang": ["Mo 1.572 4.702 -4.702", "Mo 4.702 1.572 -4.702", "Mo 0.000 0.000 -3.137", "Mo 1.572 1.572 -1.572", "Mo 3.137 0.000 0.000", "Mo 0.000 3.137 0.000", "Mo 1.572 1.572 -4.702", "Mo 3.137 3.137 -3.137", "Mo 4.702 1.572 -1.572", "Mo 1.572 4.702 -1.572", "Mo 3.137 3.137 0.000", "Mo 4.702 4.702 -4.702", "Mo 0.000 3.137 -3.137", "Mo 3.137 0.000 -3.137", "Mo 4.702 4.702 -1.572", "Si 0.000 0.000 0.000"]}}, "path_r2SCAN": {"columns": ["strain_percent", "stress_GPa", "energy_meV_per_atom", "volume_change_percent", "strain_along_x_percent", "strain_along_y_percent", "the_Mo–Mo_bond_that_stretches_most_ang"], "rows": ["0.0 | -0.02 | 0.0 | 0.0 | 0.0 | 0.0 | 3.13", "1.0 | 3.45 | 1.7 | 0.5 | -0.3 | -0.3 | 3.16", "2.5 | 8.24 | 10.1 | 1.1 | -0.7 | -0.7 | 3.206", "5.0 | 15.3 | 38.0 | 2.2 | -1.3 | -1.3 | 3.281", "7.5 | 20.7 | 80.1 | 3.1 | -2.0 | -2.0 | 3.358", "10.0 | 24.6 | 132.3 | 4.0 | -2.8 | -2.8 | 3.437", "12.5 | 26.3 | 190.2 | 4.5 | -3.6 | -3.6 | 3.522", "15.0 | 25.6 | 248.1 | 4.7 | -4.6 | -4.6 | 3.629"]}, "path_PBEsol_strain_percent_and_stress_GPa": "0.0 0.01; 1.0 3.38; 2.5 8.04; 5.0 14.8; 7.5 19.9; 10.0 23.7; 12.5 25.1; 13.8 24.9; 15.0 23.8", "path_RPBE_strain_percent_and_stress_GPa": "0.0 0.0; 1.0 3.06; 2.5 7.29; 5.0 13.5; 7.5 18.1; 10.0 21.5; 11.2 22.4; 12.5 22.8; 13.8 22.6; 15.0 21.7", "at_the_highest_stress_r2SCAN": {"space_group": "P4/mmm (123)", "stresses_xx_yy_zz_yz_xz_xy_GPa_tension_positive": [0.0, 0.0, 26.3, 0.0, 0.0, 0.0], "bonds_in_the_cell_with_their_lengths_unstrained_and_here_ang": ["4 Mo–Mo: 3.14 to 3.54", "4 Mo–Mo: 3.13 to 3.52", "2 Mo–Si: 3.14 to 3.53", "6 Mo–Mo: 3.14 to 3.53", "8 Mo–Mo: 2.71 to 2.78", "24 Mo–Mo: 2.71 to 2.77", "16 Mo–Mo: 2.72 to 2.77", "3 more sets", "12 Mo–Mo: 3.14 to 3.02", "4 Mo–Si: 3.14 to 3.02", "8 Mo–Mo: 3.14 to 3.01"], "structure": {"cell_ang": [[0.0, 6.047, 0.0], [6.047, 0.0, 0.0], [0.0, 0.0, -7.057]], "atoms_ang": ["Mo 1.507 4.540 -5.290", "Mo 4.540 1.507 -5.290", "Mo 0.000 0.000 -3.529", "Mo 1.507 1.507 -1.768", "Mo 3.023 0.000 0.000", "Mo 0.000 3.023 0.000", "Mo 1.507 1.507 -5.290", "Mo 3.023 3.023 -3.529", "Mo 4.540 1.507 -1.768", "Mo 1.507 4.540 -1.768", "Mo 3.023 3.023 0.000", "Mo 4.540 4.540 -5.290", "Mo 0.000 3.023 -3.529", "Mo 3.023 0.000 -3.529", "Mo 4.540 4.540 -1.768", "Si 0.000 0.000 0.000"]}}, "run_times": ["r²SCAN relaxation of the crystal, in VASP, 2 runs (1 atoms): 29 to 178 s each on 16 vCPUs (AMD EPYC).", "r²SCAN relaxations of the crystal with its guest, in VASP (16 atoms): 1,656 s on 32 vCPUs (Intel Xeon).", "r²SCAN relaxations along the path, in VASP, 3 runs (16 atoms): 1,220 to 1,452 s each on 32 vCPUs (AMD EPYC).", "r²SCAN relaxations along the path, in VASP, 2 runs (1 atoms): 404 to 839 s each on 16 vCPUs (AMD EPYC).", "r²SCAN phonons and stiffness of the unstrained crystal, in VASP (32 atoms): 2,504 s on 32 vCPUs (Intel Xeon).", "r²SCAN phonons and stiffness of the strained crystal, in VASP (32 atoms): 2,670 s on 32 vCPUs (Intel Xeon).", "r²SCAN single point at the peak, and a trial of moments, in VASP (16 atoms): 948 s on 32 vCPUs (AMD EPYC).", "PBEsol relaxation of the crystal, in VASP (16 atoms): 232 s on 32 vCPUs (Intel Xeon).", "PBEsol relaxations along the path, in VASP, 2 runs (16 atoms): 1,231 to 1,315 s each on 32 vCPUs (AMD EPYC, Intel Xeon).", "PBEsol relaxation of the crystal, in VASP (1 atoms): 20 s on 16 vCPUs (AMD EPYC).", "PBEsol relaxations along the path, in VASP (1 atoms): 135 s on 16 vCPUs (AMD EPYC).", "RPBE relaxation of the crystal, in VASP (16 atoms): 240 s on 32 vCPUs (AMD EPYC).", "RPBE relaxations along the path, in VASP, 3 runs (16 atoms): 229 to 1,546 s each on 32 vCPUs (AMD EPYC, Intel Xeon).", "RPBE relaxation of the crystal, in VASP (1 atoms): 20 s on 16 vCPUs (AMD EPYC).", "RPBE relaxations along the path, in VASP (1 atoms): 184 s on 16 vCPUs (AMD EPYC)."]}